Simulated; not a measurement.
{"film": "amorphous InGaZnO₄", "defect": "an oxygen vacancy", "series": "Oxygen vacancies in amorphous InGaZnO₄, from site to site", "method": "Plane-wave PAW DFT in our DFT code, at the one k-point (¼, ¼, ¼) and at the film's own fixed lattice. r²SCAN found the structures, with the middle of a smooth cutoff at 330 eV in the searches and then at 540 eV. HSE06, DD-PBE0 and HISS are single points at those structures, at 510 eV. DD-PBE0 has 1/ε∞ = 0.276 of exact exchange, by the film's calculated ε∞, and HISS is a double range-separated hybrid. An even number of electrons was relaxed without spin, and then tested for a lower magnetic state in r²SCAN, but in the hybrids only at saddles with a narrow gap. \"HSE06, relaxed\" is no single point, but has each structure converged again in HSE06. At each charge DFT relaxed starting structures about the site, and for a full shell that stayed there a learned potential proposed more. The lowest form at the site was taken, which needn't be the lowest in the cell. Where hops were searched, it then settled, step by step, into any lower minimum that it reaches with its electrons kept, either over less than 0.2 eV or, if that minimum is no hop away, by a way no higher than its lowest hop. Values are for the settled form unless they say otherwise. A vacancy lies at that O site of the perfect film which is left over when all O are matched to those by the least movement, so it can move while trapped electrons stay on some of the same metals. An ionised one often settles at another site, and its main level then includes that move. Annealing, which wasn't done, would let an ionised one find lower sites and the glass close up further about it, and so raise its levels. A hop moves an O or H by over 1.5 Å to another site, or changes what an H is bonded to. It keeps any trapped electrons at every minimum and saddle on its way, and in r²SCAN has a barrier back of at least 0.15 eV. Its barrier is r²SCAN's highest saddle over the start, with no zero-point energy or correction for images. Where it has several, those within 0.1 eV of that one were tested too, and some lower ones, as where its prefactor is large. Its rate adds the waiting time over any of them that lengthens the wait by a quarter or more in some method. An untested one may still be the slowest. A rate is along that one way, and counts no time in any minimum but the start. A hop's end may fall further. A single hop may be undone, so these aren't the activation energies of diffusion. Climbing-image nudged elastic bands (NEBs) ran towards the likeliest neighbouring minima. A saddle was sought at each hump, and any that converged was relaxed down both sides, until saddles, or NEBs with no hump, joined the two ends, or a few rounds had run. The lowest hops found are given, with each sort of end in turn. Rates are from harmonic transition-state theory with quantum modes and no thermal expansion, times Skodje and Truhlar's tunnelling factor for a parabolic barrier. A prefactor is one saddle's rate divided by exp(−barrier/kT), so it includes the zero-point energy, which the barrier leaves out. Every method's rate has r²SCAN's prefactor, in which any other mode within 15 cm⁻¹ of zero counts as 15. The modes are the whole cell's, at the lower cutoff. Structures and charges are r²SCAN's. In, Ga and Zn count as bonded to O within 2.65, 2.35 and 2.5 Å, and to H within 2.45, 2.2 and 2.25. A bond to O is broken or made if it passes that by 0.15 Å on both sides. Coordinates are in Å from the O, the vacant site, the H or the middle of two H.", "film's_making": "The film is modelled by 8 cubic, periodic and stoichiometric cells of 168 atoms, with no surface and no hydrogen of their own. A learned potential cooled each from a melt, at 10 K/ps from 1,900 to 700 K, at no pressure. r²SCAN relaxed the cells to zero pressure, though a cube keeps a shear stress of about 1 GPa, and aged them: it put a vacancy (neutral, and +2) or a proton at each O, or a hydride beside each metal atom, relaxed, undid that and relaxed again, and kept any form that was over 0.04 eV lower with no O–O or metal–metal bond. A wider search can still find lower ones. A sputtered or ALD film isn't made so, and its structure may differ.", "known_errors": "At 34 sites r²SCAN's search was repeated with twice the effort and another seed. Of their 50 lowest barriers, 37 stayed within 0.05 eV. The rest moved by a median of 24%, and three several-fold, mostly as the defect began in another form. At the full cutoff and with opposite finite differences, 12 hops' r²SCAN prefactors moved by 0.08 of a decade (root mean square; 20%), but the harmonic approximation itself wasn't tested. Converged again in cells eight times as large, in r²SCAN at the lower cutoff, 61 barriers moved by 0.10 eV (root mean square; 12% of their mean), and most where the defect rearranges the film widely. Nine more had saddles whose filled level lay over r²SCAN's conduction edge or within 0.3 eV of it, and at least four of those ionised. Even with their electrons kept at the defect, the nine fell by 25% on average (17% in HSE06 at those structures), and two by over 75%. At the same structures, 31 r²SCAN barriers differed in VASP by 0.05 eV (root mean square; 6%). Against the RPA at the same structures, 36 barriers of defects with H were on average 12% lower in r²SCAN, and 7 to 8% in HSE06 and DD-PBE0, while HISS's scattered by 12%. For 24 of bare vacancies, the root mean square difference was 5% in HSE06 and DD-PBE0, 10% in r²SCAN and 14% in HISS. ", "lab_check": "We found no measured barrier or rate that is known to be this defect's, so these values are unchecked. Models of films' anneals and transistors' drift that were built on like calculations have missed their tests against measurements.", "cell": {"atoms": "In24 Ga24 Zn24 O96", "side_Å": 12.93, "film's_density_g/cm³": 5.84}, "site": "cell 1, site 77 (In2Zn2), an O that was chosen at random, apart from its cell's others", "charges": [{"charge": "+2", "start": {"vacant_O_site_in_the_perfect_film,_which_isn't_the_chosen_one": {"its_metals_(and_how_many_O_each_has)": "Zn at 1.97 Å (4 O), Zn at 2.03 Å (4 O), In at 2.11 Å (6 O), In at 2.19 Å (6 O)", "Bader_charge_e": -1.27, "electron's_potential_energy_over_the_mean_at_O_eV": 0.38}}, "search": "20 relaxations at neighbouring places, 20 NEBs and 16 saddles", "hops": [{"hop": "the vacancy moves", "saddles_on_the_way": 1, "film's_change": {"furthest_move": "O by 1.98 Å", "move_over_0.5_Å": "1 O and 4 Zn", "bonds_broken": "4 Zn–O", "bonds_made": "2 In–O and 2 Zn–O"}, "saddle": {"its_unstable_mode_moves_most": "O", "moving_O's_metals": "Zn at 1.86 Å (3 O), Zn at 1.93 Å (4 O), In at 2.49 Å (6 O)", "atoms_within_3.5_Å_of_the_moving_O_xyz": "O 0.00 0.00 0.00; Zn 0.82 -0.48 -1.60; Zn -0.89 1.66 0.43; In 1.37 -0.93 1.86; Zn -2.05 -1.53 0.19; O -0.25 -2.26 1.37; O 0.66 2.80 0.30; In 2.56 1.95 -0.21; O 2.66 0.80 1.73; O 1.63 -2.20 -1.89; O -2.28 1.78 1.79; O -3.36 -0.25 -0.62", "imaginary_wavenumber_cm⁻¹": 122}, "end": {"metals_about_the_emptied_site": "Zn4"}, "end_over_the_start_eV": {"r²SCAN": 0.07, "HSE06": 0.14, "DD-PBE0": 0.14, "HISS": 0.15, "HSE06, relaxed": 0.19}, "barrier_eV": {"r²SCAN": 0.62, "HSE06": 0.7, "DD-PBE0": 0.72, "HISS": 0.8, "HSE06, relaxed": 0.73}, "barrier's_range_across_methods": {"eV": 0.18, "percent_of_their_mean": 25}, "zero-point_change_eV": -0.02, "rates": {"100 °C": {"prefactor_THz": 4.9, "log10_of_the_rate_per_second": {"r²SCAN": 4.4, "HSE06": 3.3, "DD-PBE0": 3.0, "HISS": 1.9, "HSE06, relaxed": 2.8}, "range_in_decades": 2.4}, "250 °C": {"prefactor_THz": 4.6, "log10_of_the_rate_per_second": {"r²SCAN": 6.7, "HSE06": 5.9, "DD-PBE0": 5.7, "HISS": 5.0, "HSE06, relaxed": 5.6}, "range_in_decades": 1.7}, "400 °C": {"prefactor_THz": 4.4, "log10_of_the_rate_per_second": {"r²SCAN": 8.0, "HSE06": 7.4, "DD-PBE0": 7.3, "HISS": 6.7, "HSE06, relaxed": 7.2}, "range_in_decades": 1.4}}}, {"hop": "the vacancy moves", "saddles_on_the_way": 1, "film's_change": {"furthest_move": "O by 1.85 Å", "move_over_0.5_Å": "1 O and 3 Zn", "bonds_broken": "1 In–O and 3 Zn–O", "bonds_made": "2 Zn–O"}, "saddle": {"its_unstable_mode_moves_most": "O", "moving_O's_metals": "In at 2.03 Å (5 O), In at 2.06 Å (5 O), Zn at 2.23 Å (5 O)", "atoms_within_3.5_Å_of_the_moving_O_xyz": "O 0.00 0.00 0.00; In -0.60 -1.52 1.20; In 0.32 1.63 -1.22; Zn 2.03 -0.85 -0.33; O 1.08 -2.48 -0.05; O 2.22 0.76 -1.36; Zn -1.33 -0.78 -2.32; O -1.58 2.45 -0.58; O -2.24 -2.63 0.55", "imaginary_wavenumber_cm⁻¹": 140}, "end": {"metals_about_the_emptied_site": "In3Zn"}, "end_over_the_start_eV": {"r²SCAN": 0.34, "HSE06": 0.27, "DD-PBE0": 0.24, "HISS": 0.11, "HSE06, relaxed": 0.3}, "barrier_eV": {"r²SCAN": 0.71, "HSE06": 0.59, "DD-PBE0": 0.56, "HISS": 0.43, "HSE06, relaxed": 0.63}, "barrier's_range_across_methods": {"eV": 0.29, "percent_of_their_mean": 49}, "zero-point_change_eV": 0.05, "rates": {"100 °C": {"prefactor_THz": 0.32, "log10_of_the_rate_per_second": {"r²SCAN": 1.9, "HSE06": 3.5, "DD-PBE0": 3.9, "HISS": 5.7, "HSE06, relaxed": 3.0}, "range_in_decades": 3.9}, "250 °C": {"prefactor_THz": 0.43, "log10_of_the_rate_per_second": {"r²SCAN": 4.8, "HSE06": 5.9, "DD-PBE0": 6.2, "HISS": 7.5, "HSE06, relaxed": 5.6}, "range_in_decades": 2.8}, "400 °C": {"prefactor_THz": 0.49, "log10_of_the_rate_per_second": {"r²SCAN": 6.4, "HSE06": 7.3, "DD-PBE0": 7.5, "HISS": 8.5, "HSE06, relaxed": 7.0}, "range_in_decades": 2.1}}}, {"hop": "the vacancy moves", "saddles_on_the_way": 1, "film's_change": {"furthest_move": "O by 2.23 Å", "move_over_0.5_Å": "2 O and 3 Zn", "bonds_broken": "1 In–O and 3 Zn–O", "bonds_made": "1 In–O and 3 Zn–O"}, "saddle": {"its_unstable_mode_moves_most": "O", "moving_O's_metals": "Zn at 2.00 Å (4 O), Zn at 2.16 Å (4 O), In at 2.16 Å (5 O), In at 2.48 Å (6 O)", "atoms_within_3.5_Å_of_the_moving_O_xyz": "O 0.00 0.00 0.00; Zn -1.23 0.18 -1.56; Zn 1.90 0.48 0.91; In -0.84 -0.13 1.99; In 0.22 2.47 -0.22; O 0.50 1.54 1.98; O -0.65 -1.60 -2.13; In 0.10 -2.79 -0.63; O 2.20 1.91 -0.35; O -2.31 -1.53 1.34; O -3.06 0.98 -1.14", "imaginary_wavenumber_cm⁻¹": 122}, "end": {"metals_about_the_emptied_site": "In2Zn2"}, "end_over_the_start_eV": {"r²SCAN": 0.82, "HSE06": 0.87, "DD-PBE0": 0.87, "HISS": 0.87, "HSE06, relaxed": 0.9}, "barrier_eV": {"r²SCAN": 0.99, "HSE06": 1.09, "DD-PBE0": 1.12, "HISS": 1.25, "HSE06, relaxed": 1.13}, "barrier's_range_across_methods": {"eV": 0.26, "percent_of_their_mean": 23}, "zero-point_change_eV": -0.03, "rates": {"100 °C": {"prefactor_THz": 4.9, "log10_of_the_rate_per_second": {"r²SCAN": -0.7, "HSE06": -2.1, "DD-PBE0": -2.5, "HISS": -4.2, "HSE06, relaxed": -2.6}, "range_in_decades": 3.5}, "250 °C": {"prefactor_THz": 4.4, "log10_of_the_rate_per_second": {"r²SCAN": 3.1, "HSE06": 2.1, "DD-PBE0": 1.8, "HISS": 0.6, "HSE06, relaxed": 1.7}, "range_in_decades": 2.5}, "400 °C": {"prefactor_THz": 4.2, "log10_of_the_rate_per_second": {"r²SCAN": 5.2, "HSE06": 4.4, "DD-PBE0": 4.2, "HISS": 3.3, "HSE06, relaxed": 4.1}, "range_in_decades": 1.9}}}]}, {"charge": "0", "start": {"vacant_O_site_in_the_perfect_film": {"its_metals_(and_how_many_O_each_has)": "Zn at 1.97 Å (4 O), Zn at 2.02 Å (5 O), In at 2.04 Å (5 O), In at 2.24 Å (6 O)", "Bader_charge_e": -1.28, "electron's_potential_energy_over_the_mean_at_O_eV": 0.43}, "trapped_electrons": {"of_the_highest_filled_level": "In with 2 O has 31% (and gains 0.96 e), Zn with 4 O has 10% (and gains 0.14 e)", "closest_of_those_metals": "In–Zn at 2.77 Å, against 3.18 in the perfect film"}}, "search": "14 relaxations at neighbouring places, 17 NEBs and 15 saddles", "ionising": "It can give electrons to the conduction band. In r²SCAN the lowest such way found has its top 0.35 eV over the start. That is only an upper bound, and has no rate, since the band lies well over its true edge at this k-point. That way is lower than any hop that was found at this charge, so in r²SCAN it would probably ionise first.", "hops": [{"hop": "the vacancy moves", "saddles_on_the_way": 3, "film's_change": {"furthest_move": "O by 3.26 Å", "move_over_0.5_Å": "7 O, 4 Zn, 1 In and 1 Ga", "bonds_broken": "2 In–O, 2 Ga–O and 5 Zn–O", "bonds_made": "4 In–O and 6 Zn–O"}, "saddle": {"its_unstable_mode_moves_most": "O", "moving_O's_metals": "In at 1.96 Å (4 O), In at 2.00 Å (5 O)", "atoms_within_3.5_Å_of_the_moving_O_xyz": "O 0.00 0.00 0.00; In 0.74 -1.01 -1.51; In -0.08 1.58 1.23; Zn -2.32 -1.26 -0.23; O 1.19 -2.23 0.87; O 0.95 0.10 2.59; O -0.61 2.67 -0.66; O -1.16 -2.04 -1.62; Zn 2.48 -0.70 1.47; O -0.11 0.23 -3.00; Ga -2.64 -0.10 1.79; Zn -0.91 1.93 -2.47; O -1.85 1.50 2.38; In 0.17 -1.92 2.82", "imaginary_wavenumber_cm⁻¹": 154}, "end": {"trapped_electrons": {"of_the_highest_filled_level": "Zn with 3 O has 22% (and gains 0.51 e), Ga with 3 O has 20% (and gains 0.68 e)", "closest_of_those_metals": "Zn–Ga at 2.35 Å, against 2.93 in the perfect film"}, "metals_about_the_emptied_site": "InGaZn"}, "end_over_the_start_eV": {"r²SCAN": -0.13, "HSE06": 0.01, "DD-PBE0": -0.01, "HISS": -0.12, "HSE06, relaxed": 0.01}, "barrier_eV": {"r²SCAN": 1.9, "HSE06": 2.05, "DD-PBE0": 2.05, "HISS": 2.03, "HSE06, relaxed": 2.05}, "barrier's_range_across_methods": {"eV": 0.15, "percent_of_their_mean": 8}, "zero-point_change_eV": 0.0, "rates": {"100 °C": {"prefactor_THz": 1.2, "log10_of_the_rate_per_second": {"r²SCAN": -13.6, "HSE06": -15.6, "DD-PBE0": -15.7, "HISS": -15.4, "HSE06, relaxed": -15.7}, "range_in_decades": 2.1}, "250 °C": {"prefactor_THz": 1.3, "log10_of_the_rate_per_second": {"r²SCAN": -6.2, "HSE06": -7.6, "DD-PBE0": -7.7, "HISS": -7.5, "HSE06, relaxed": -7.7}, "range_in_decades": 1.5}, "400 °C": {"prefactor_THz": 1.3, "log10_of_the_rate_per_second": {"r²SCAN": -2.1, "HSE06": -3.2, "DD-PBE0": -3.3, "HISS": -3.1, "HSE06, relaxed": -3.3}, "range_in_decades": 1.1}}}]}], "note_on_the_runs": "A run of rough relaxations has up to four, with the time of all and the steps of the longest.", "run_times": ["rough r²SCAN relaxations of a search, in our DFT code, 11 runs (167 atoms): 57 to 236 s each on 8 vCPUs (AMD EPYC).", "rough r²SCAN bands, with their saddles and descents, in our DFT code, 37 runs (167 atoms): 62 to 1,056 s each on 8 vCPUs (AMD EPYC).", "r²SCAN saddle search and single point, in our DFT code, 5 runs (167 atoms): 201 to 455 s each on 8 vCPUs (AMD EPYC).", "single points in HSE06, DD-PBE0, HISS, with the search for lower states, in our DFT code, 8 runs (167 atoms): 38 to 96 s each on one H200.", "HSE06 saddle search and single point, in our DFT code, 4 runs (167 atoms): 28 to 34 s each on one H200.", "r²SCAN relaxation and single point, in our DFT code, 4 runs (167 atoms): 179 to 232 s each on 8 vCPUs (AMD EPYC).", "HSE06 relaxation and single point, in our DFT code, 4 runs (167 atoms): 21 to 25 s each on one H200.", "the whole cell's rough r²SCAN force constants, by finite differences, in our DFT code, 6 runs (167 atoms): 155 to 178 s each on one H200."]}